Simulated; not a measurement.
{"reaction": "NbCl5 + Zn(C2H5)2 → Nb(C2H5)Cl4 + Zn(C2H5)Cl", "what": "Exchange of ligands in the gas: Cl on Nb changes places with C2H5 on the Zn of Zn(C2H5)2.", "about": "One reaction of two uncharged molecules in the gas. The first is a precursor for atomic layer or chemical vapour deposition, a fragment of one or the product of its earlier exchanges, and the other a co-reactant, etchant, by-product or radical that it may meet. Such reactions run where doses overlap, and are only analogues of those on a surface. The reaction was listed by rule, so the same pair may react faster in another way, and its molecules may never have been made. Each is taken as a monomer, though some, such as BH3 and many of Al's, dimerise. Formulas show which atoms are joined, and no multiple bonds.", "method": {"program": "PySCF 2.15.1, in Gaussian basis sets with density fitting. Elements beyond Kr have scalar-relativistic core potentials, and lighter ones no relativity.", "search": "The learned potential OrbMol-v2 searched each molecule's shapes, conformers and spins. It sought the path from random guesses with the bonds half made, and by drawing the free molecules together, and followed each saddle down on both sides. Isomers of one complex are taken to interconvert freely.", "structures": "The lowest few forms of each molecule and the lowest path's saddles were relaxed in ωB97X-D3(BJ), in def2-TZVP with def2-SVP on C and H. So were that path's intermediates, and the reactants' complex and the deepest one where the potential binds them by over 34 kJ/mol, in one whole spin. That functional also gave the harmonic vibrations (by finite differences), the dipoles, the Mayer bond orders and the Hirshfeld charges, whose free atoms are spherical, spin-restricted Hartree–Fock ones.", "energies": "Single points on those structures in def2-TZVPD, with no counterpoise correction. ωB97M-V is the main method, and each molecule has the spin that is lowest in it. Open shells are unrestricted, and so is a singlet saddle, pair's complex or molecule with a partly filled d shell, where ωB97X-D3(BJ) finds that lower. Those states were tested for stability only in that functional, from which the others start. The d⁰ molecules of Cr, Ru and Os were tested too, unless a doubt says otherwise, but are taken as open shells only where all four functionals prefer that by 8 kJ/mol or more, since exact exchange favours it. Other singlet molecules are restricted and untested. r²SCAN has no exact exchange, and usually puts barriers too low. Spin–orbit coupling is left out, but for the levels of free O, OH and halogen atoms, which are from separate first-order PBE0 runs in our DFT code.", "CCSD(T)": "On restricted Hartree–Fock orbitals with a frozen core, in def2-TZVPP, plus MP2's change on going to def2-QZVPP. It isn't extrapolated to a complete basis. Transition metals' outer s and p shells, and the d shells of Ga to Br and In to I, are correlated in these valence bases with no counterpoise correction, which overbinds their saddles and complexes (by up to 26 kJ/mol, or 39%, in a few tests in MP2).", "thermal_terms": "Ideal gases at 1 bar, of rigid rotors with unscaled harmonic vibrations, each in one conformer. The entropy of modes under about 100 cm⁻¹ is damped by Grimme's formula. All the methods share these terms.", "rates": "Transition-state theory from the free reactants over each saddle, with Eckart's tunnelling. That is in series with their meeting, as hard spheres 5 Å across, and with the products' parting, by detailed balance with such a meeting (or for a single product, with its falling apart at kT/h). They're forward rates, in the limit of high pressure, with any complex in a steady state. An error of 10 kJ/mol changes one eightfold at 300 °C. The shared entropies' error can be tenfold too, and isn't in the spread."}, "known_errors": ["Against measurements on small molecules, ωB97M-V missed three of our five marks. Its reaction enthalpies are off by 7 kJ/mol on average (8%) in 27 cases with no transition metal, which passed, and by 20 (24%) in 14 with one, which missed. Its 16 rates of abstraction are off threefold on average, which passed. Its 12 other rates are off twentyfold, and their changes between like cases by 106%, which missed. The worst are its only two of transition metals: Ti(NMe2)4 with NH3 is ten million times too slow, for no known reason, and Fe(CO)4 with H2, which changes spin, 20,000 times too fast. Its 20 activation energies are off by 7 kJ/mol (42%), which missed. In that order CCSD(T), which lacks that Ti case, is off by 6%, 16%, elevenfold, eightfold and 21%. Four more cases have no calculated rate. Nearly all the rates are of silanes and germanes, and none is of Mo, W, Ru, Rh or Ir, nor of an exchange between centres, a silylation, an addition to an oxo or a transfer of O.", "In 47 random cases with a rate, most of them small, a separate search from other random starts gave one over ten times higher in 1 (2%), by 300,000 times, and over ten times lower in 2.", "DFT refines only the potential's lowest saddle for a stage, unless that fails. "], "molecules": {"NbCl5": {"spin": "singlet", "reacting_bonds": ["Nb–Cl 2.30 Å, order 1.13"], "charges_e": ["Nb +0.74"], "dipole_D": 0.02, "symmetry_number": 6}, "Zn(C2H5)2": {"spin": "singlet", "reacting_bonds": ["Zn–C 1.96 Å, order 0.97"], "charges_e": ["Zn +0.48"], "dipole_D": 0.13, "symmetry_number": 2}, "Nb(C2H5)Cl4": {"spin": "singlet", "reacting_bonds": ["Nb–C 2.14 Å, order 1.08"], "charges_e": ["Nb +0.74"], "dipole_D": 2.01, "symmetry_number": 1}, "Zn(C2H5)Cl": {"spin": "singlet", "reacting_bonds": ["Zn–Cl 2.11 Å, order 1.02"], "charges_e": ["Zn +0.50"], "dipole_D": 2.61, "symmetry_number": 1}}, "reaction_enthalpy_at_298_K_kJ_mol": {"ωB97M-V": -65.1, "PW6B95-D3(BJ)": -58.8, "PBE0-D3(BJ)": -58.0, "r²SCAN-D4": -50.3, "CCSD(T)": -58.3, "range": "14.8 kJ/mol, 25% of their mean size", "signs": "agree"}, "of_which_zero_point_kJ_mol": 2.7, "reaction_entropy_at_298_K_J_mol_K": 3.4, "ωB97M-V_reaction_free_energy_at_1_bar_kJ_mol": {"100 °C": -66.6, "200 °C": -67.3, "300 °C": -68.0, "400 °C": -68.7}, "paths": [{"whole_spin": "singlet", "tries": 80, "path": "The lowest found. A lower one may exist.", "stages": [{"no_barrier": "On the potential the free reactants can fall together into the products' complex with no barrier. ωB97X-D3(BJ) single points at 23 places on that approach, from +3 to -122 kJ/mol over those molecules in their lowest spins, show none over 4 kJ/mol, though one between two of them wouldn't show, and that functional and basis tend to bind more than ωB97M-V does."}], "lowest_complexes_found": [{"what": "the products' complex", "enthalpy_over_the_free_reactants_at_298_K_kJ_mol": {"ωB97M-V": -120.6, "PW6B95-D3(BJ)": -119.9, "PBE0-D3(BJ)": -111.2, "r²SCAN-D4": -104.6, "range": "16.0 kJ/mol, 14% of their mean size", "signs": "agree"}, "entropy_at_298_K_J_mol_K": -165.4, "parting": ["Nb–Cl 2.55 Å, order 0.66", "Zn–C 4.22 Å, order 0.00"], "forming": ["Nb–C 2.11 Å, order 1.15", "Zn–Cl 2.35 Å, order 0.46"], "other_bonds_between_the_two": ["Nb–H 2.42 Å, order 0.12", "Cl–Zn 2.48 Å, order 0.31", "Cl–Zn 2.47 Å, order 0.31"], "charge_on_the_first_reactants_atoms_e": -0.12}]}], "rates": {"no_saddle": "The methods enter only by the reaction's free energy, so their agreement says nothing of the rate's error.", "°C": [100, 200, 300, 400], "log10_rate_constant_cm3_per_molecule_and_s": {"hard spheres": [-9.6, -9.6, -9.5, -9.5]}, "ωB97M-V_log10_chance_per_collision": [0.0, 0.0, 0.0, 0.0], "ωB97M-V_limited_at_300_°C_by": "the reactants' meeting, so this is only a ceiling, and the need to line up can make the real rate far lower"}, "run_times": ["search over shapes, conformers and spins, with the learned potential OrbMol-v2, 4 runs (6 to 15 atoms): 19 to 46 s each on 4 vCPUs (AMD EPYC).", "ωB97X-D3(BJ) relaxations and vibrations, and single points in four functionals, in PySCF, 3 runs (6 to 15 atoms): 303 to 782 s each on 8 vCPUs (AMD EPYC).", "ωB97X-D3(BJ) relaxations and vibrations, and single points in four functionals, in PySCF (9 atoms): 205 s on 4 vCPUs (AMD EPYC).", "search for a reaction's path, with the learned potential OrbMol-v2 (21 atoms): 429 s on 16 vCPUs (Intel Xeon).", "ωB97X-D3(BJ) single points along a path, in PySCF (21 atoms): 917 s on 16 vCPUs (Intel Xeon).", "ωB97X-D3(BJ) relaxation of a complex, its vibrations, and single points in four functionals, in PySCF (21 atoms): 5,277 s on 16 vCPUs (Intel Xeon).", "CCSD(T) in a triple-zeta basis, and MP2 in that and a quadruple-zeta one, in PySCF, 3 runs (6 to 15 atoms): 583 to 3,304 s each on 16 vCPUs (AMD EPYC).", "CCSD(T) in a triple-zeta basis, and MP2 in that and a quadruple-zeta one, in PySCF (9 atoms): 350 s on 8 vCPUs (AMD EPYC)."]}